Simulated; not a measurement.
{"formula": "Ti12NiGa3", "space_group": "Pmmm", "property": "orbital make-up of the electronic states", "method": {"name": "r²SCAN, with Löwdin's projections of the states", "program": "our DFT code", "known_error": "In our tests on 61 crystals, our DFT code and VASP agreed within 0.05 eV on a centre and 1 point on a share nine times in ten, but another choice of orbitals often changes a share by 10 to 60% of itself, and typically moves a centre by 0.1 eV, or by 0.3 for an early metal's d and 0.7 for a metal's p."}, "notes": ["Our DFT code projects the states on free atoms' orbitals, made orthogonal by Löwdin's method, and our own script averages over energy, so counts and shares are approximate.", "A shell's centre is the mean energy of the middle 80% of its filled states, over all its element's atoms, and its marks are the means around their 10% and 90% points. Its count includes its share of the bonds, so a formally empty shell has one too.", "Energies are from the Fermi level, and states are counted down to −12 eV, or −17 for Ti 3d, Ga 4s and Ga 4p. A shell may have gaps between its marks, so its centre is a mean and needn't be a level. Weight in a distant band can pull a mark far out, and the centre too.", "Densities of states are of both spins, and are converged to about 5%, except beside narrow peaks and in dips. Those at the Fermi level are averaged over about 0.1 eV, so beside a steep edge they take in its tail.", "The rest of the states lies in shells that aren't named, such as most elements' outer s, or in no orbital, as between the atoms. Most metals' empty p shells aren't projected on, so their neighbours' counts and shares take in part of that weight."], "caution": "The crystal's structure or ground state is in some doubt; see the notes after the results.", "values": {"filled_shells": {"Ti 3d": {"electrons_per_atom": 3.0, "centre_eV": -1.24, "lower_mark_eV": -3.1, "upper_mark_eV": -0.3}, "Ni 3d": {"electrons_per_atom": 8.7, "centre_eV": -2.16, "lower_mark_eV": -2.7, "upper_mark_eV": -1.1}, "Ga 4s": {"electrons_per_atom": 1.2, "centre_eV": -7.0, "lower_mark_eV": -7.9, "upper_mark_eV": -4.3}, "Ga 4p": {"electrons_per_atom": 2.8, "centre_eV": -2.51, "lower_mark_eV": -4.2, "upper_mark_eV": -1.0}}, "states_at_the_fermi_level_per_eV_per_atom": 0.72, "mean_states_per_eV_per_atom_in_ranges_from_the_fermi_level": {"−1.5 to 0 eV": 1.21, "−0.3 to 0 eV": 1.02, "0 to 0.3 eV": 0.84, "0 to 1.5 eV": 1.03}, "shares_at_the_fermi_level_percent": {"Ti 3d": 85, "Ga 4p": 4, "Ni 3d": 2, "the rest": 9}, "states_at_the_fermi_level_per_eV_per_atom_of_its_element": {"Ti 3d": 0.81, "Ni 3d": 0.26, "Ga 4s": 0.018, "Ga 4p": 0.15}}, "structure": {"cell": {"a": 5.021, "b": 5.041, "c": 10.013}, "sites": [["Ti", "2i", 0.2568, 0, 0], ["Ti", "2j", 0.2496, 0, 0.5], ["Ti", "2r", 0, 0.5, 0.1205], ["Ti", "2r", 0, 0.5, 0.3741], ["Ti", "4v", 0.5, 0.2543, 0.2434], ["Ni", "1f", 0.5, 0.5, 0], ["Ga", "1h", 0.5, 0.5, 0.5], ["Ga", "2q", 0, 0, 0.2493]], "relaxed_in": "r²SCAN", "starting_structure": "a guess, made by putting other elements into another crystal's structure, and relaxing or resizing it with learned potentials"}, "ground_state": {"method": "r²SCAN", "program": "our DFT code", "energy_above_hull_meV_per_atom": 8, "magnetic_order": "antiferromagnetic", "kind_of_order_is_decided_in_this_method": false}, "notes_on_the_results": {"notes": ["Within 1.5 eV of the Fermi level the density of states, per eV and atom and averaged over about 0.1 eV, is highest (1.55) at −0.75 eV. It stays above half of that from −2.73 to −0.03 eV, which reaches beyond those 1.5 eV. Within 1.5 eV of the Fermi level it is lowest (0.45) at +1.35 eV.", "The remaining notes are on the crystal's structure and ground state.", "The magnetic order is undecided, since the lowest states are too close to rank with confidence. DFT often gives a metal weak moments that the real one lacks, so this one's may not be real."]}, "run_times": {"this_property": ["Our DFT code, r²SCAN single point with density of states (32 atoms, 112 k-points, 832-point k-mesh for the density of states, spin-polarised): 11 min on 16 vCPUs (Intel Xeon)."]}}